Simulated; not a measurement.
{"formula": "CaPtAuAl5", "space_group": "Imm2", "property": "plasma frequency and Fermi velocity", "method": {"name": "r²SCAN", "program": "The DFT code and BoltzTraP2 26.3.1", "known_error": "In our tests on 28 metals, its plasma frequencies missed the measured ones by 13% in the median and were mostly too high, most of all in the magnets Fe and FeSn, at 1.7 and 2.6 times the measured."}, "notes": ["BoltzTraP2 interpolated the bands from 244 irreducible k-points. The sums over the Fermi surface are at 300 K, without spin–orbit coupling. The plasma frequency is Drude's, unscreened. All electrons are taken to have one mean free path λ, which isn't calculated. Correlations that make electrons heavier are left out."], "values": {"plasma_frequency_eV": 5.14, "rms_fermi_velocity_1e5_m_per_s": 8.83, "resistivity_times_mean_free_path_1e-16_ohm_m2": 17.2, "lowest_plasma_frequency_eV": 4.91, "highest_plasma_frequency_eV": 5.46, "resistivity_times_mean_free_path_along_best_axis_1e-16_ohm_m2": 15.1, "resistivity_times_mean_free_path_along_worst_axis_1e-16_ohm_m2": 18.5}, "structure": {"cell": {"a": 4.045, "b": 7.48, "c": 9.806}, "sites": [["Ca", "2a", 0, 0, 0], ["Pt", "2b", 0, 0.5, 0.2475], ["Au", "2b", 0, 0.5, 0.7486], ["Al", "2b", 0, 0.5, 1.0016], ["Al", "4d", 0, 0.1934, 0.3533], ["Al", "4d", 0, 0.1828, 0.655]], "relaxed_in": "r²SCAN", "starting_structure": "a guess, made by putting other elements into a known structure and scaling its cell"}, "ground_state": {"method": "r²SCAN", "program": "dft", "energy_above_hull_meV_per_atom": 47, "magnetic_order": "none"}, "notes_on_the_results": {"notes": ["The plasma frequency is 5.46 eV along a, 5.04 along b and 4.91 along c, with a root mean square of 5.14. On their own k-mesh, these sums have 0.24 states per eV and atom at the Fermi level.", "The resistivity times λ is 15.1 × 10⁻¹⁶ Ω m² along a, 18.4 along b and 18.5 along c, with a harmonic mean of 17.2."]}, "run_times": {"this_property": ["r²SCAN single point with band energies (8 atoms, 288 k-points, bands at 98 k-points): 19 s on 4 vCPUs (AMD EPYC).", "r²SCAN single point with band energies, 2 runs (8 atoms, 288 k-points): 12 s (bands at 244 k-points) and 13 s (bands at 320 k-points) on 16 vCPUs (AMD EPYC).", "BoltzTraP2, band interpolation and Boltzmann transport, 2 runs (8 atoms, 5 bands): 11 s (244 irreducible k-points) and 13 s (98 irreducible k-points) on 4 vCPUs (AMD EPYC).", "Together these used 9.5 vCPU-minutes."]}}